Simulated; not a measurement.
{"title": "Ordered monolayers of R–COOH (R = biphenyl-4-yl) on bare Ru(0001)", "method": "Plane-wave PAW DFT in VASP 6.6.1, at 0 K with no vibrations. rev-vdW-DF2 relaxed the structures, and r²SCAN+rVV10, optB88-vdW and BEEF-vdW are single points on those. The three vdW-DFs use VASP's recommended PAW datasets at 500 eV, and r²SCAN+rVV10 harder ones at 600 eV. The single points have real-space projectors, a dipole correction and on a metal a finer mesh of k-points than the relaxations. Smearing is Gaussian, of 0.15 eV on a metal and otherwise 0.03, and energies are extrapolated to none. At each density, rigid molecules with extended chains were packed from random starts, the learned potential PET-MAD-S with D3 relaxed and varied the best of those, and DFT relaxed the lowest few. The free molecule is the lowest of up to four conformers, with its chain extended.", "known_errors": "This kind of calculation missed our marks against measured monolayers, each of which was compared at its measured density, or else at the one with the lowest energy per molecule. For 33 layers the change of work function was off by 0.5 to 0.6 eV (69 to 87%, by the functional), mostly too negative, which is about as poor as guessing one value. Only 8 of those were measured from a clean face, and there rev-vdW-DF2 was off by 0.4 eV (56%). The tilts of 22 were off by 23° (109%), mostly too large. The thicknesses of 13 were off by 18%, and the densities of 18 by 19%, both mostly too small. The energies are unchecked. A second, harder search of 55 random layers found a packing over 0.1 eV lower for 3 of them, by up to 0.3 eV (16%). It moved their changes of work function, which depend strongly on the packing, by about 0.14 eV (12%) on average, and by up to 1.6 eV. Finer k-points moved 16 layers' energies by at most 0.02 eV (0.3% on average). The layer is a perfect crystal with at most three molecules in its cell, on a flat face. So small a cell can space the heads unevenly, which overstates a layer's crowding. A real layer has disordered chains, domains and pinholes, and may rebuild the face, as thiolates do on Cu, Ag and Au by binding adatoms. The search started from the stated form of the head, with acidic protons free to move, so another form may be lower. No barrier to forming the layer, or to its falling apart, was calculated. The energies leave out the entropy that a gas loses on binding, and any solvent, so they don't by themselves say which density forms. ", "face": {"name": "bare Ru(0001)", "made": "The slab was cut from the bulk crystal, with 4 atomic layers. The lowest 2 are held at the bulk's places. It keeps the lattice constants of r²SCAN+rVV10, and was relaxed again in each layer's own cell."}, "molecule": {"formula": "C₁₃H₁₀O₂", "smiles": "OC(=O)c1ccc(cc1)c1ccccc1", "R": "biphenyl-4-yl"}, "equation": "R–COOH → RCOO* + ½ H₂", "notation": "* marks what is on the face, and a negative energy is downhill from the clean face and the gas. A tilt is from the face's normal, and the thickness runs from the clean face's highest atom to each molecule's highest, both other than H, and is averaged over the cell's molecules. The change of work function is that of the vacuum level over the face, against that under the slab.", "layers": [{"molecules_per_nm²": 4.54, "area_per_molecule_Å²": 22.0, "molecules_in_the_cell": 2, "k_points": "7×7", "energy_of_the_equation_per_molecule_eV": {"rev-vdW-DF2": -2.0, "r²SCAN+rVV10": -2.21, "optB88-vdW": -2.35, "BEEF-vdW": -1.48}, "energy_per_area_in_rev-vdW-DF2_eV_per_nm²": -9.1, "change_of_work_function_eV": {"rev-vdW-DF2": -2.0, "r²SCAN+rVV10": -2.03, "optB88-vdW": -1.96, "BEEF-vdW": -1.83}, "work_function_of_the_clean_slab_eV": {"rev-vdW-DF2": 5.38, "r²SCAN+rVV10": 5.16, "optB88-vdW": 5.32, "BEEF-vdW": 5.23}, "tilt_of_each_tail_degrees": [3, 2], "thickness_Å": 11.3, "each_molecule's_bonds_to_the_face_Å": ["O–Ru 2.08, O–Ru 2.11", "O–Ru 2.07, O–Ru 2.12"], "packings_relaxed_with_the_potential": 80, "DFT's_other_packings_above_it_eV_per_molecule": [0.08]}, {"molecules_per_nm²": 3.97, "area_per_molecule_Å²": 25.2, "molecules_in_the_cell": 2, "k_points": "6×6", "energy_of_the_equation_per_molecule_eV": {"rev-vdW-DF2": -1.99, "r²SCAN+rVV10": -2.19, "optB88-vdW": -2.3, "BEEF-vdW": -1.6}, "energy_per_area_in_rev-vdW-DF2_eV_per_nm²": -7.9, "change_of_work_function_eV": {"rev-vdW-DF2": -1.82, "r²SCAN+rVV10": -1.84, "optB88-vdW": -1.79, "BEEF-vdW": -1.65}, "work_function_of_the_clean_slab_eV": {"rev-vdW-DF2": 5.36, "r²SCAN+rVV10": 5.17, "optB88-vdW": 5.33, "BEEF-vdW": 5.24}, "tilt_of_each_tail_degrees": [7, 14], "thickness_Å": 11.1, "each_molecule's_bonds_to_the_face_Å": ["O–Ru 2.07, O–Ru 2.10", "O–Ru 2.08, O–Ru 2.11"], "packings_relaxed_with_the_potential": 80, "DFT's_other_packings_above_it_eV_per_molecule": [0.08, 0.12]}, {"molecules_per_nm²": 3.17, "area_per_molecule_Å²": 31.5, "molecules_in_the_cell": 1, "k_points": "6×9", "energy_of_the_equation_per_molecule_eV": {"rev-vdW-DF2": -1.85, "r²SCAN+rVV10": -2.05, "optB88-vdW": -2.15, "BEEF-vdW": -1.48}, "energy_per_area_in_rev-vdW-DF2_eV_per_nm²": -5.9, "change_of_work_function_eV": {"rev-vdW-DF2": -1.5, "r²SCAN+rVV10": -1.52, "optB88-vdW": -1.46, "BEEF-vdW": -1.34}, "work_function_of_the_clean_slab_eV": {"rev-vdW-DF2": 5.38, "r²SCAN+rVV10": 5.17, "optB88-vdW": 5.32, "BEEF-vdW": 5.23}, "tilt_of_each_tail_degrees": [41], "thickness_Å": 9.4, "each_molecule's_bonds_to_the_face_Å": ["O–Ru 2.08, O–Ru 2.09"], "packings_relaxed_with_the_potential": 64, "DFT's_other_packings_above_it_eV_per_molecule": [0.0, 0.0]}], "between_the_densities": {"molecules_per_nm²_with_the_lowest_energy_per_molecule": {"rev-vdW-DF2": 4.54, "r²SCAN+rVV10": 4.54, "optB88-vdW": 4.54, "BEEF-vdW": 3.97}, "one_density_is_within_0.05_eV_of_the_lowest_in_every_method": true, "energy_of_each_added_molecule_eV": {"from 3.17 to 3.97 per nm²": {"rev-vdW-DF2": -2.6, "r²SCAN+rVV10": -2.8, "optB88-vdW": -2.9, "BEEF-vdW": -2.1}, "from 3.97 to 4.54 per nm²": {"rev-vdW-DF2": -2.1, "r²SCAN+rVV10": -2.3, "optB88-vdW": -2.7, "BEEF-vdW": -0.6}}, "note": "An added molecule's energy is a small difference between two layers, which magnifies their errors several times."}, "structure_of_one_layer": {"molecules_per_nm²": 4.54, "cell_Å": [[-5.394, -4.671, 0.0], [1.348, -7.007, 0.0], [0.0, 0.0, 36.0]], "atoms_Å": ["Ru -2.70 -7.79 1.00 held", "Ru -1.35 -8.56 3.13 held", "Ru -2.68 -7.78 5.28", "Ru -1.37 -8.58 7.37", "Ru -4.05 -5.45 1.00 held", "Ru -2.70 -6.23 3.13 held", "Ru -4.05 -5.45 5.27", "Ru -2.73 -6.24 7.35", "Ru -1.35 -5.45 1.00 held", "Ru 0.00 -6.23 3.13 held", "Ru -1.35 -5.45 5.29", "Ru 0.03 -6.23 7.35", "Ru -2.70 -3.11 1.00 held", "Ru -1.35 -3.89 3.13 held", "Ru -2.69 -3.12 5.28", "Ru -1.33 -3.90 7.38", "Ru 0.00 -3.11 1.00 held", "Ru -4.05 -8.56 3.13 held", "Ru -0.01 -3.12 5.26", "Ru -4.04 -8.56 7.28", "Ru 0.00 -7.79 1.00 held", "Ru 0.00 -1.56 3.13 held", "Ru -0.00 -7.80 5.28", "Ru 0.01 -1.56 7.31", "Ru -4.05 -10.12 1.00 held", "Ru -4.05 -3.89 3.13 held", "Ru -4.04 -10.13 5.26", "Ru -4.05 -3.90 7.31", "O 0.10 -6.01 9.41", "C -0.36 -4.98 10.03", "O -0.98 -4.00 9.46", "C -0.17 -4.95 11.49", "C 0.34 -6.07 12.16", "C 0.43 -6.09 13.54", "C 0.01 -4.98 14.31", "C -0.47 -3.85 13.63", "C -0.55 -3.82 12.24", "C 0.06 -5.01 15.78", "C 1.14 -5.61 16.45", "C 1.19 -5.62 17.85", "C 0.17 -5.03 18.59", "C -0.91 -4.44 17.94", "C -0.96 -4.43 16.55", "H 0.64 -6.94 11.57", "H 0.79 -6.99 14.05", "H -0.74 -2.96 14.20", "H -0.91 -2.94 11.71", "H 1.96 -6.05 15.88", "H 2.06 -6.06 18.35", "H 0.22 -5.03 19.69", "H -1.73 -4.00 18.51", "H -1.83 -3.99 16.04", "O -2.83 -6.49 9.40", "C -2.35 -7.51 10.02", "O -1.76 -8.50 9.45", "C -2.52 -7.53 11.49", "C -2.12 -8.64 12.25", "C -2.17 -8.59 13.64", "C -2.63 -7.44 14.31", "C -3.07 -6.35 13.54", "C -3.02 -6.39 12.15", "C -2.63 -7.38 15.78", "C -1.58 -7.95 16.52", "C -1.58 -7.90 17.92", "C -2.63 -7.29 18.60", "C -3.69 -6.72 17.87", "C -3.68 -6.77 16.48", "H -1.77 -9.53 11.73", "H -1.87 -9.47 14.22", "H -3.42 -5.44 14.04", "H -3.33 -5.53 11.56", "H -0.74 -8.41 16.00", "H -0.74 -8.32 18.47", "H -2.64 -7.25 19.69", "H -4.53 -6.26 18.40", "H -4.53 -6.35 15.92"]}, "run_times": ["rev-vdW-DF2 relaxation of a molecule in VASP, with the learned potential PET-MAD-S choosing the steps, 2 runs (25 atoms): 323 to 347 s each on 32 vCPUs (AMD EPYC).", "single points of a molecule in VASP, in rev-vdW-DF2, optB88-vdW, BEEF-vdW (25 atoms): 504 s on 32 vCPUs (AMD EPYC).", "single points of a molecule in VASP, in r²SCAN+rVV10 (25 atoms): 459 s on 32 vCPUs (AMD EPYC).", "rev-vdW-DF2 relaxation of a molecule in VASP, with the learned potential PET-MAD-S choosing the steps (2 atoms): 160 s on 8 vCPUs (AMD EPYC).", "single points of a molecule in VASP, in rev-vdW-DF2, optB88-vdW, BEEF-vdW (2 atoms): 206 s on 8 vCPUs (AMD EPYC).", "single points of a molecule in VASP, in r²SCAN+rVV10 (2 atoms): 183 s on 8 vCPUs (AMD EPYC).", "search over packings with the learned potential PET-MAD-S and D3, 2 runs (76 to 80 atoms): 341 to 368 s each on 32 vCPUs (AMD EPYC).", "rev-vdW-DF2 relaxation in VASP, with the learned potential PET-MAD-S choosing the steps, 6 runs (76 to 80 atoms): 1,459 to 2,588 s each on 32 vCPUs (AMD EPYC, Intel Xeon).", "rev-vdW-DF2 relaxation in VASP, with the learned potential PET-MAD-S choosing the steps, 12 runs (20 to 44 atoms): 989 to 6,744 s each on 16 vCPUs (AMD EPYC, Intel Xeon).", "single points in VASP, in rev-vdW-DF2, optB88-vdW, BEEF-vdW, 4 runs (76 to 80 atoms): 4,707 to 5,629 s each on 32 vCPUs (AMD EPYC).", "single points in VASP, in r²SCAN+rVV10, 6 runs (20 to 80 atoms): 2,610 to 11,597 s each on 32 vCPUs (AMD EPYC, Intel Xeon).", "single points in VASP, in rev-vdW-DF2, with spin, 2 runs (76 to 80 atoms): 1,001 to 1,912 s each on 32 vCPUs (AMD EPYC, Intel Xeon).", "single points in VASP, in rev-vdW-DF2, optB88-vdW, BEEF-vdW, 6 runs (20 to 44 atoms): 3,213 to 7,314 s each on 16 vCPUs (AMD EPYC, Intel Xeon).", "search over packings with the learned potential PET-MAD-S and D3 (44 atoms): 331 s on 16 vCPUs (AMD EPYC).", "single points in VASP, in rev-vdW-DF2, with spin (44 atoms): 1,338 s on 16 vCPUs (AMD EPYC)."]}